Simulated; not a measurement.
{"formula": "EuRuGa", "space_group": "P4/nmm", "property": "plasma frequency and Fermi velocity", "method": {"name": "r²SCAN", "program": "The DFT code and BoltzTraP2 26.3.1", "known_error": "In our tests on 28 metals, its plasma frequencies missed the measured ones by 13% in the median and were mostly too high, most of all in the magnets Fe and FeSn, at 1.7 and 2.6 times the measured."}, "notes": ["BoltzTraP2 interpolated the bands from 160 irreducible k-points. The sums over the Fermi surface are at 300 K, without spin–orbit coupling. The plasma frequency is Drude's, unscreened. All electrons are taken to have one mean free path λ, which isn't calculated. Correlations that make electrons heavier are left out.", "These are the figures of the magnetic order that is given, and can change much with that order.", "The remaining notes are on the crystal's structure and ground state.", "r²SCAN puts Eu's filled 4f levels too high, which narrows the gap of a compound of divalent Eu or closes it, and its volume can be 5% too small.", "r²SCAN can choose the wrong magnetic order in a metal."], "caution": "The crystal's structure or ground state is in some doubt; see the notes after the results.", "structure": {"origin_choice": 2, "cell": {"a": 4.506, "c": 6.523}, "sites": [["Eu", "2c", 0.25, 0.25, 0.3109], ["Ru", "2a", 0.75, 0.25, 0], ["Ga", "2c", 0.25, 0.25, 0.8323]], "relaxed_in": "r²SCAN", "starting_structure": "a guess, made by putting other elements into another crystal's structure, and relaxing or resizing it with learned potentials"}, "values": {"plasma_frequency_eV": 3.05, "rms_fermi_velocity_1e5_m_per_s": 2.63, "resistivity_times_mean_free_path_1e-16_ohm_m2": 16.5, "lowest_plasma_frequency_eV": 2.52, "highest_plasma_frequency_eV": 3.28, "resistivity_times_mean_free_path_along_best_axis_1e-16_ohm_m2": 15.0, "resistivity_times_mean_free_path_along_worst_axis_1e-16_ohm_m2": 20.5, "spin_polarisation_of_current_percent": -28}, "ground_state": {"method": "r²SCAN", "program": "dft", "energy_above_hull_meV_per_atom": 0, "magnetic_order": "ferromagnetic", "kind_of_order_is_decided_in_this_method": false}, "notes_on_the_results": {"notes": ["The plasma frequency is 3.28 eV in the ab plane and 2.52 along c, with a root mean square of 3.05.", "The resistivity times λ is 15.0 × 10⁻¹⁶ Ω m² in the ab plane and 20.5 along c, with a harmonic mean of 16.5.", "The mean plasma frequency is 1.82 eV for the majority spin and 2.44 eV for the minority spin, which add in squares. In these sums the two spins have 0.87 and 0.27 states per eV and atom, with root-mean-square velocities of 1.79 and 4.35 × 10⁵ m/s. With one relaxation time, the current's spin polarisation is 28%, in favour of the minority spin.", "The remaining notes are on the crystal's structure and ground state.", "The magnetic order is undecided, since the lowest states are too close to rank with confidence."]}, "run_times": {"this_property": ["r²SCAN single point with band energies (6 atoms, 648 k-points, bands at 63 k-points, spin-polarised): 31 s on 4 vCPUs (Intel Xeon).", "r²SCAN single point with band energies, 2 runs (6 atoms, 648 k-points, spin-polarised): 10 s (bands at 160 k-points) and 24 s (bands at 320 k-points) on 16 vCPUs.", "BoltzTraP2, band interpolation and Boltzmann transport, 2 runs (6 atoms, 21 bands): 9 s (63 irreducible k-points) and 9 s (160 irreducible k-points) on 4 vCPUs (Intel Xeon).", "Together these used 12 vCPU-minutes."]}}